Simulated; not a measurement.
{"formula": "La5Mg8Ge8", "space_group": "C2/m", "property": "orbital make-up of the electronic states", "method": {"name": "r²SCAN, with Löwdin's projections of the states", "program": "our DFT code", "known_error": "In our tests on 61 crystals, our DFT code and VASP agreed within 0.05 eV on a centre and 1 point on a share nine times in ten, but another choice of orbitals often changes a share by 10 to 60% of itself, and typically moves a centre by 0.1 eV, or by 0.3 for an early metal's d and 0.7 for a metal's p."}, "notes": ["Our DFT code projects the states on free atoms' orbitals, made orthogonal by Löwdin's method, and our own script averages over energy, so counts and shares are approximate.", "A shell's centre is the mean energy of the middle 80% of its filled states, over all its element's atoms, and its marks are the means around their 10% and 90% points. Its count includes its share of the bonds, so a formally empty shell has one too.", "Energies are from the Fermi level, and states are counted down to −12 eV, or −17 for La 5d, Ge 4s and Ge 4p. A shell may have gaps between its marks, so its centre is a mean and needn't be a level. Weight in a distant band can pull a mark far out, and the centre too.", "Densities of states are of both spins, and are converged to about 5%, except beside narrow peaks and in dips. Those at the Fermi level are averaged over about 0.1 eV, so beside a steep edge they take in its tail.", "The rest of the states lies in shells that aren't named, such as most elements' outer s, or in no orbital, as between the atoms. Most metals' empty p shells aren't projected on, so their neighbours' counts and shares take in part of that weight.", "The d shell of La is wide enough to take in part of the neighbours' states, so its weight in the filled states and at the Fermi level can be too high.", "The f shell of La is empty in the free atom, so its count is mixed in from other states, and its weight in the filled states and at the Fermi level depends much on the projection."], "structure": {"cell": {"a": 16.734, "b": 4.549, "c": 13.379, "beta": 92.28}, "sites": [["La", "2a", 0, 0, 0], ["La", "4i", 0.396, 0, 0.2481], ["La", "4i", 0.4039, 0, 0.564], ["Mg", "4i", 0.0767, 0, 0.2506], ["Mg", "4i", 0.1996, 0, 0.568], ["Mg", "4i", 0.2831, 0, 0.771], ["Mg", "4i", 0.3187, 0, 0.9947], ["Ge", "4i", 0.0355, 0, 0.5877], ["Ge", "4i", 0.1628, 0, 0.893], ["Ge", "4i", 0.2258, 0, 0.3636], ["Ge", "4i", 0.4362, 0, 0.8479]], "relaxed_in": "r²SCAN", "starting_structure": "a guess, made by putting other elements into another crystal's structure, and relaxing or resizing it with learned potentials"}, "values": {"filled_shells": {"La 5d": {"electrons_per_atom": 2.2, "centre_eV": -2.71, "lower_mark_eV": -7.4, "upper_mark_eV": -1.0}, "La 4f": {"electrons_per_atom": 0.2, "centre_eV": -1.8, "lower_mark_eV": -4.5, "upper_mark_eV": -0.6}, "Ge 4s": {"electrons_per_atom": 1.5, "centre_eV": -8.71, "lower_mark_eV": -9.7, "upper_mark_eV": -6.2}, "Ge 4p": {"electrons_per_atom": 3.7, "centre_eV": -2.44, "lower_mark_eV": -4.3, "upper_mark_eV": -1.3}}, "states_at_the_fermi_level_per_eV_per_atom": 0.26, "mean_states_per_eV_per_atom_in_ranges_from_the_fermi_level": {"−1.5 to 0 eV": 0.26, "−0.3 to 0 eV": 0.11, "0 to 0.3 eV": 0.52, "0 to 1.5 eV": 0.69}, "shares_at_the_fermi_level_percent": {"La 5d": 64, "Ge 4p": 15, "La 4f": 5, "Ge 4s": 1, "the rest": 14}, "states_at_the_fermi_level_per_eV_per_atom_of_its_element": {"La 5d": 0.69, "La 4f": 0.056, "Ge 4s": 0.01, "Ge 4p": 0.098}}, "ground_state": {"method": "r²SCAN", "program": "our DFT code", "energy_above_hull_meV_per_atom": 1, "magnetic_order": "none"}, "notes_on_the_results": {"notes": ["Within 1.5 eV of the Fermi level the density of states, per eV and atom and averaged over about 0.1 eV, is highest (1.57) at the upper end of that range. Within 1.5 eV of the Fermi level it is lowest (0.054) at −0.55 eV."]}, "run_times": {"this_property": ["Our DFT code, r²SCAN single point with density of states (21 atoms, 192 k-points, 1,125-point k-mesh for the density of states): 6.1 min on 16 vCPUs (AMD EPYC)."]}}